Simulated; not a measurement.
{"formula": "Cs2KAsO4", "space_group": "P2_1/m", "property": "Bader charges", "method": {"name": "r²SCAN, with Bader's analysis of the density", "program": "our DFT code", "known_error": "In our tests on over 100 crystals, our DFT code's and VASP's mean charges of an element differed by 0.01 e in the median, and by about 0.3 e at most, in perchlorates, where our DFT code's match a calculation with all the electrons."}, "notes": ["A Bader charge is not an oxidation state: in a salt it's usually smaller, and in an alloy it also counts how the atoms share the space.", "Our own script averages the atoms' charges, and gives any maximum of the density on a bond between two like atoms of a non-metal or metalloid to those atoms.", "The remaining notes are on the crystal's structure and ground state.", "The gap in r²SCAN is typically 20 to 30% too narrow, by our tests."], "structure": {"cell": {"a": 6.567, "b": 6.413, "c": 8.231, "beta": 91.57}, "sites": [["Cs", "2e", 0.1079, 0.25, 0.1794], ["Cs", "2e", 0.6857, 0.25, 0.494], ["K", "2e", 0.6212, 0.25, 0.9673], ["As", "2e", 0.1909, 0.25, 0.737], ["O", "2e", 0.1971, 0.25, 0.5315], ["O", "2e", 0.9474, 0.25, 0.802], ["O", "4f", 0.3127, 0.0351, 0.8137]], "relaxed_in": "r²SCAN", "starting_structure": "a guess, made by putting other elements into another crystal's structure, and relaxing or resizing it with learned potentials"}, "values": {"mean_charges_e": {"Cs": 0.86, "K": 0.85, "As": 2.74, "O": -1.33}, "mean_basin_volumes_Å3": {"Cs": 36.1, "K": 19.2, "As": 8.0, "O": 18.5}}, "ground_state": {"method": "r²SCAN", "program": "our DFT code", "energy_above_hull_meV_per_atom": 0, "magnetic_order": "none"}, "run_times": {"this_property": ["Our DFT code, r²SCAN single point with Bader charges (16 atoms, 120 k-points): 10 s on 16 vCPUs (Intel Xeon)."]}}